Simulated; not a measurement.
{"series": "Ordered monolayers: R–NH₂ → RNH₂*; bare Ta(110); 4.35 molecules per nm²", "what_changes": "the tail", "about": "These values are gathered from the members' own records, and the series may have further members that aren't given here. A pair of members is compared in the methods that have both. The methods disagree on it if two put it in opposite orders, each by more than any stated margin, and it's otherwise too close to tell if one is within that margin. Signs are counted likewise. A percentage is null where the mean size is within the margin. Agreement between methods doesn't show that they're right.", "quantities": [{"quantity": "the energy of the equation, per molecule, in eV", "methods_and_checks": ["Plane-wave PAW DFT in VASP 6.6.1, at 0 K with no vibrations. rev-vdW-DF2 relaxed the structures, and r²SCAN+rVV10, optB88-vdW and BEEF-vdW are single points on those. These calculations missed our marks against measured monolayers, as their changes of work function are off by 69 to 87%, mostly too negative, and their energies are unchecked. A second, harder search of 55 random layers found a packing over 0.1 eV lower for 3 of them, by up to 0.3 eV (16%). It moved their changes of work function, which depend strongly on the packing, by about 0.14 eV (12%) on average, and by up to 1.6 eV."], "members": [{"member": "R = butyl", "rev-vdW-DF2": -1.27, "r²SCAN+rVV10": -1.35, "optB88-vdW": -1.39, "BEEF-vdW": -0.98}, {"member": "R = phenyl", "note": "Not every molecule has a bond to the face, going by distances. A ring has leant over, and binds the metal through its own carbons, so its values are unlike an upright layer's, which in BEEF-vdW is often the lower.", "rev-vdW-DF2": -1.8, "r²SCAN+rVV10": -2.04, "optB88-vdW": -1.78, "BEEF-vdW": -1.25}, {"member": "R = octyl", "rev-vdW-DF2": -1.57, "r²SCAN+rVV10": -1.64, "optB88-vdW": -1.82, "BEEF-vdW": -1.3}, {"member": "R = dodecyl", "rev-vdW-DF2": -1.9, "r²SCAN+rVV10": -1.97, "optB88-vdW": -2.29, "BEEF-vdW": -1.58}, {"member": "R = octadecyl", "rev-vdW-DF2": -2.35, "r²SCAN+rVV10": -2.4, "optB88-vdW": -2.95, "BEEF-vdW": -2.03}], "agreement": {"margin": 0.1, "all methods": {"on_each_member's_sign": {"agree": 5, "disagree": 0}, "on_each_pair's_order": {"agree": 8, "disagree": 0, "too_close_to_tell": 2}}, "r²SCAN+rVV10 against rev-vdW-DF2": {"on_each_member's_sign": {"agree": 5, "disagree": 0}, "on_each_pair's_order": {"agree": 9, "disagree": 0, "too_close_to_tell": 1}, "mean_difference": -0.102, "mean_absolute_difference_as_percent_of_the_mean_size": 5.7, "mean_absolute_difference_in_changes_between_members_as_percent_of_their_mean_size": 15.7}, "optB88-vdW against rev-vdW-DF2": {"on_each_member's_sign": {"agree": 5, "disagree": 0}, "on_each_pair's_order": {"agree": 8, "disagree": 0, "too_close_to_tell": 2}, "mean_difference": -0.268, "mean_absolute_difference_as_percent_of_the_mean_size": 15.5, "mean_absolute_difference_in_changes_between_members_as_percent_of_their_mean_size": 60.6}, "BEEF-vdW against rev-vdW-DF2": {"on_each_member's_sign": {"agree": 5, "disagree": 0}, "on_each_pair's_order": {"agree": 8, "disagree": 0, "too_close_to_tell": 2}, "mean_difference": 0.35, "mean_absolute_difference_as_percent_of_the_mean_size": 19.7, "mean_absolute_difference_in_changes_between_members_as_percent_of_their_mean_size": 23.7}}}, {"quantity": "the change of work function, in eV", "methods_and_checks": ["Plane-wave PAW DFT in VASP 6.6.1, at 0 K with no vibrations. rev-vdW-DF2 relaxed the structures, and r²SCAN+rVV10, optB88-vdW and BEEF-vdW are single points on those. These calculations missed our marks against measured monolayers, as their changes of work function are off by 69 to 87%, mostly too negative, and their energies are unchecked. A second, harder search of 55 random layers found a packing over 0.1 eV lower for 3 of them, by up to 0.3 eV (16%). It moved their changes of work function, which depend strongly on the packing, by about 0.14 eV (12%) on average, and by up to 1.6 eV."], "members": [{"member": "R = butyl", "rev-vdW-DF2": -2.76, "r²SCAN+rVV10": -2.95, "optB88-vdW": -2.77, "BEEF-vdW": -2.75}, {"member": "R = phenyl", "note": "Not every molecule has a bond to the face, going by distances. A ring has leant over, and binds the metal through its own carbons, so its values are unlike an upright layer's, which in BEEF-vdW is often the lower.", "rev-vdW-DF2": -2.35, "r²SCAN+rVV10": -2.55, "optB88-vdW": -2.32, "BEEF-vdW": -2.25}, {"member": "R = octyl", "rev-vdW-DF2": -2.8, "r²SCAN+rVV10": -3.02, "optB88-vdW": -2.79, "BEEF-vdW": -2.79}, {"member": "R = dodecyl", "rev-vdW-DF2": -2.82, "r²SCAN+rVV10": -3.04, "optB88-vdW": -2.83, "BEEF-vdW": -2.81}, {"member": "R = octadecyl", "rev-vdW-DF2": -2.78, "r²SCAN+rVV10": -2.99, "optB88-vdW": -2.79, "BEEF-vdW": -2.77}], "agreement": {"margin": 0.3, "all methods": {"on_each_member's_sign": {"agree": 5, "disagree": 0}, "on_each_pair's_order": {"agree": 4, "disagree": 0, "too_close_to_tell": 6}}, "r²SCAN+rVV10 against rev-vdW-DF2": {"on_each_member's_sign": {"agree": 5, "disagree": 0}, "on_each_pair's_order": {"agree": 4, "disagree": 0, "too_close_to_tell": 6}, "mean_difference": -0.208, "mean_absolute_difference_as_percent_of_the_mean_size": 7.7, "mean_absolute_difference_in_changes_between_members_as_percent_of_their_mean_size": null}, "optB88-vdW against rev-vdW-DF2": {"on_each_member's_sign": {"agree": 5, "disagree": 0}, "on_each_pair's_order": {"agree": 4, "disagree": 0, "too_close_to_tell": 6}, "mean_difference": 0.002, "mean_absolute_difference_as_percent_of_the_mean_size": 0.5, "mean_absolute_difference_in_changes_between_members_as_percent_of_their_mean_size": null}, "BEEF-vdW against rev-vdW-DF2": {"on_each_member's_sign": {"agree": 5, "disagree": 0}, "on_each_pair's_order": {"agree": 4, "disagree": 0, "too_close_to_tell": 6}, "mean_difference": 0.028, "mean_absolute_difference_as_percent_of_the_mean_size": 1.0, "mean_absolute_difference_in_changes_between_members_as_percent_of_their_mean_size": null}}}]}